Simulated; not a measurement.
{"series": "Ordered monolayers: R = 11-aminoundecyl; bare Rh(111); 4.02 molecules per nm²", "what_changes": "the head", "about": "These values are gathered from the members' own records, and the series may have further members that aren't given here. A pair of members is compared in the methods that have both. The methods disagree on it if two put it in opposite orders, each by more than any stated margin, and it's otherwise too close to tell if one is within that margin. Signs are counted likewise. A percentage is null where the mean size is within the margin. Agreement between methods doesn't show that they're right.", "quantities": [{"quantity": "the energy of the equation, per molecule, in eV", "methods_and_checks": ["Plane-wave PAW DFT in VASP 6.6.1, at 0 K with no vibrations. rev-vdW-DF2 relaxed the structures, and r²SCAN+rVV10, optB88-vdW and BEEF-vdW are single points on those. These calculations missed our marks against measured monolayers, as their changes of work function are off by 69 to 87%, mostly too negative, and their energies are unchecked. A second, harder search of 55 random layers found a packing over 0.1 eV lower for 3 of them, by up to 0.3 eV (16%). It moved their changes of work function, which depend strongly on the packing, by about 0.14 eV (12%) on average, and by up to 1.6 eV."], "members": [{"member": "R–COOH → RCOO* + ½ H₂", "rev-vdW-DF2": -1.81, "r²SCAN+rVV10": -2.04, "optB88-vdW": -2.31, "BEEF-vdW": -1.37}, {"member": "R–PO(OH)₂ → RPO₃H* + ½ H₂", "rev-vdW-DF2": -2.45, "r²SCAN+rVV10": -2.78, "optB88-vdW": -2.97, "BEEF-vdW": -1.6}, {"member": "R–SH → RS* + ½ H₂", "rev-vdW-DF2": -2.96, "r²SCAN+rVV10": -3.18, "optB88-vdW": -3.31, "BEEF-vdW": -2.29}], "agreement": {"margin": 0.1, "all methods": {"on_each_member's_sign": {"agree": 3, "disagree": 0}, "on_each_pair's_order": {"agree": 3, "disagree": 0}}, "r²SCAN+rVV10 against rev-vdW-DF2": {"on_each_member's_sign": {"agree": 3, "disagree": 0}, "on_each_pair's_order": {"agree": 3, "disagree": 0}, "mean_difference": -0.26, "mean_absolute_difference_as_percent_of_the_mean_size": 10.8, "mean_absolute_difference_in_changes_between_members_as_percent_of_their_mean_size": 9.6}, "optB88-vdW against rev-vdW-DF2": {"on_each_member's_sign": {"agree": 3, "disagree": 0}, "on_each_pair's_order": {"agree": 3, "disagree": 0}, "mean_difference": -0.457, "mean_absolute_difference_as_percent_of_the_mean_size": 19.0, "mean_absolute_difference_in_changes_between_members_as_percent_of_their_mean_size": 14.8}, "BEEF-vdW against rev-vdW-DF2": {"on_each_member's_sign": {"agree": 3, "disagree": 0}, "on_each_pair's_order": {"agree": 3, "disagree": 0}, "mean_difference": 0.653, "mean_absolute_difference_as_percent_of_the_mean_size": 27.1, "mean_absolute_difference_in_changes_between_members_as_percent_of_their_mean_size": 35.7}}}, {"quantity": "the change of work function, in eV", "methods_and_checks": ["Plane-wave PAW DFT in VASP 6.6.1, at 0 K with no vibrations. rev-vdW-DF2 relaxed the structures, and r²SCAN+rVV10, optB88-vdW and BEEF-vdW are single points on those. These calculations missed our marks against measured monolayers, as their changes of work function are off by 69 to 87%, mostly too negative, and their energies are unchecked. A second, harder search of 55 random layers found a packing over 0.1 eV lower for 3 of them, by up to 0.3 eV (16%). It moved their changes of work function, which depend strongly on the packing, by about 0.14 eV (12%) on average, and by up to 1.6 eV."], "members": [{"member": "R–COOH → RCOO* + ½ H₂", "rev-vdW-DF2": -1.27, "r²SCAN+rVV10": -1.22, "optB88-vdW": -1.22, "BEEF-vdW": -1.07}, {"member": "R–PO(OH)₂ → RPO₃H* + ½ H₂", "rev-vdW-DF2": -2.07, "r²SCAN+rVV10": -1.99, "optB88-vdW": -2.03, "BEEF-vdW": -1.86}, {"member": "R–SH → RS* + ½ H₂", "rev-vdW-DF2": -2.55, "r²SCAN+rVV10": -2.51, "optB88-vdW": -2.51, "BEEF-vdW": -2.35}], "agreement": {"margin": 0.3, "all methods": {"on_each_member's_sign": {"agree": 3, "disagree": 0}, "on_each_pair's_order": {"agree": 3, "disagree": 0}}, "r²SCAN+rVV10 against rev-vdW-DF2": {"on_each_member's_sign": {"agree": 3, "disagree": 0}, "on_each_pair's_order": {"agree": 3, "disagree": 0}, "mean_difference": 0.0567, "mean_absolute_difference_as_percent_of_the_mean_size": 2.9, "mean_absolute_difference_in_changes_between_members_as_percent_of_their_mean_size": 3.1}, "optB88-vdW against rev-vdW-DF2": {"on_each_member's_sign": {"agree": 3, "disagree": 0}, "on_each_pair's_order": {"agree": 3, "disagree": 0}, "mean_difference": 0.0433, "mean_absolute_difference_as_percent_of_the_mean_size": 2.2, "mean_absolute_difference_in_changes_between_members_as_percent_of_their_mean_size": 0.8}, "BEEF-vdW against rev-vdW-DF2": {"on_each_member's_sign": {"agree": 3, "disagree": 0}, "on_each_pair's_order": {"agree": 3, "disagree": 0}, "mean_difference": 0.203, "mean_absolute_difference_as_percent_of_the_mean_size": 10.4, "mean_absolute_difference_in_changes_between_members_as_percent_of_their_mean_size": 0.8}}}]}